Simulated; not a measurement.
{"formula": "Sc8IrCu2", "space_group": "C2/m", "property": "Bader charges", "method": {"name": "r²SCAN, with Bader's analysis of the density", "program": "our DFT code", "known_error": "In our tests on over 100 crystals, our DFT code's and VASP's mean charges of an element differed by 0.01 e in the median, and by about 0.3 e at most, in perchlorates, where our DFT code's match a calculation with all the electrons."}, "notes": ["Sites are numbered by element in the order of the structure's list, and are given only where an element's atoms differ by 0.05 e or more.", "A Bader charge is not an oxidation state: in a salt it's usually smaller, and in an alloy it also counts how the atoms share the space.", "Our own script averages the atoms' charges, and gives any maximum of the density on a bond between two like atoms of a non-metal or metalloid to those atoms.", "Electrons between the atoms, as in an electride, count as an atom's unless the density has a maximum there.", "The values leave out spin–orbit coupling."], "caution": "The crystal's structure or ground state is in some doubt; see the notes after the results.", "values": {"mean_charges_e": {"Sc": 1.24, "Ir": -3.97, "Cu": -2.96}, "charges_of_unlike_sites_e": {"Sc1": 1.09, "Sc2": 1.33, "Sc3": 1.21, "Sc4": 1.3}, "mean_basin_volumes_Å3": {"Sc": 14.1, "Ir": 42.6, "Cu": 33.6}}, "structure": {"cell": {"a": 15.841, "b": 4.745, "c": 6.261, "beta": 108.93}, "sites": [["Sc", "4i", 0.0939, 0, 0.4474], ["Sc", "4i", 0.1691, 0, 0.9756], ["Sc", "4i", 0.3052, 0, 0.6908], ["Sc", "4i", 0.4695, 0, 0.21], ["Ir", "2a", 0, 0, 0], ["Cu", "4i", 0.3184, 0, 0.2938]], "relaxed_in": "r²SCAN", "starting_structure": "a guess, made by putting other elements into a known structure and scaling its cell"}, "ground_state": {"method": "r²SCAN", "program": "our DFT code", "energy_above_hull_meV_per_atom": 1, "magnetic_order": "antiferromagnetic", "kind_of_order_is_decided_in_this_method": false}, "notes_on_the_results": {"notes": ["The remaining notes are on the crystal's structure and ground state.", "The magnetic order is undecided, since the lowest states are too close to rank with confidence. Only some starts reach its moments, and DFT often gives such a metal moments that the real one lacks, so this one's may not be real."]}, "run_times": {"this_property": ["Our DFT code, r²SCAN single point with Bader charges (22 atoms, 225 k-points, spin-polarised): 2.2 min on 16 vCPUs (AMD EPYC)."]}}